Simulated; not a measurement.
{"material": "R-3m Ti₅Al₂C₃(0001) on Cc Cu₂GeSe₃(010)", "family": "metals on semiconductors and insulators", "design": {"substrate": "Cu2GeSe3", "film": "Ti5Al2C3", "fit": 1}, "method": "One abrupt interface between two stoichiometric slabs in vacuum, at 0 K, with the film strained to the substrate. Indices are on the axes of each space group's standard setting. Each crystal was relaxed beforehand in r²SCAN+rVV10 in VASP. The learned potential PET-MAD ranked its faces and endings, and with D3 chose the arrangement, and but for magnetic metals and some other magnets set the film's thinning and inner displacements and each slab's far face, which DFT holds as they are. r²SCAN+rVV10 in our DFT code (PAW, 480 eV, dipole correction) relaxed up to 6 Å on each side of the interface, and the same atoms of each slab alone, for up to three pairs of endings. The values are those of the pair with the highest work of separation less the cost of its two cuts, which is the potential's. Band edges are those of the unstrained bulk crystals in HSE06, plus any spin–orbit shift from r²SCAN in VASP, lined up by the atoms' potentials in each slab's middle, and followed to the interface along any field there.", "check_against_measurements": {"summary": "The barriers were compared with published measurements on 249 pairs, whatever face was measured and with a pair's two barriers related by its measured gap, and were 0.45 eV off for electrons and 0.53 for holes (root mean square), with the largest misses on wide gaps. Their differences between two substrates under one metal beat predicting none, though for electrons only narrowly without the gaps of over 5 eV, but those between two metals on one substrate didn't: they were 0.44 eV off against 0.38, though 70% of those measured at 0.2 eV or more had the right sign. The works were compared with those of 62 pairs, mostly from liquid drops on ceramics or glass and then raised by 28% (the median by which the solid metals' calculated surface energies exceed their liquids' measured surface tensions), and were 0.76 J/m² too high on average, most of all on nitrides, SiC and diamond, and their differences were worse than predicting none (1.04 against 0.54 J/m²). The dipole is unchecked. Where two metals' barriers were calculated to differ by 0.65 eV or more, the measured difference was typically a third of that, so a ranking of metals is the calculation's, and may not hold in real contacts. The 25 electron barriers that were calculated at 0.6 eV or less, with 1.5 eV or more for holes, were 0.5 eV too low on average. About a fifth of the library was added after this comparison: most of its magnets, ordered alloys and semimetals, every crystal of over 24 atoms, and those with Pr, Nd or a noble gas. Eleven electron barriers with those metals, seven of them Cr's, were then 0.77 eV off, or 0.43 without Cr on BN, which was 2.2 eV too low. Three more were stopped unfinished.", "properties": {"electron barrier": {"bar": "missed, with an error in a change of substrate of 0.63 eV, against a bar of 0.40 and 1.31 for predicting no change", "least_change_taken_as_resolved": "0.65 eV"}, "hole barrier": {"bar": "missed, with an error in a change of substrate of 0.80 eV, against a bar of 0.40 and 1.71 for predicting no change", "least_change_taken_as_resolved": "0.8 eV"}}, "failed": {"a barrier's change between two metals on one substrate": "an error of 0.44 eV, against a bar of 0.40 and 0.38 for predicting no change", "work of separation": "an error in a change of 1.04 J/m², against a bar of 0.45 and 0.54 for predicting no change"}}, "warnings": ["Nothing tests whether the two crystals would react, or whether this interface could be grown. Other faces, endings or oxygen contents can give very different values."], "caution": "Some of these results are doubtful; see the notes after them.", "substrate": {"formula": "Cu2GeSe3", "space_group": "Cc", "lattice_lengths_A": [6.754, 11.783, 6.797], "face": "(010)", "cells_in_the_ending": 1, "outer_planes_before_relaxing": "CuGeSe₂, Cu₂Se₂ at 1.9 Å", "hse06_gap_eV": 0.48, "r2scan_rvv10_gap_without_spin_orbit_coupling_eV": 0.08, "spin_orbit_coupling_included": true, "bare_ionisation_energy_eV": 5.32, "bare_electron_affinity_eV": 4.84}, "film": {"formula": "Ti5Al2C3", "space_group": "R-3m", "lattice_lengths_A": [3.061, 3.061, 48.44], "face": "(0001)", "cells_in_the_ending": 1, "outer_planes_before_relaxing": "Ti, C at 1.1 Å, Ti at 2.4 Å", "note": "The lattice lengths are the unstrained crystal's, and the bare levels the strained film's.", "bare_work_function_eV": 4.85}, "fit": "11 cells of Ti₅Al₂C₃(0001) on 2 of Cu₂GeSe₃(010), with [4-510] along [101], in 86.7 Å² and 206 atoms; the film is strained by +1.4% and −4.1% in the plane and +0.9% along its normal", "values": {"electron_barrier_eV": -0.19, "hole_barrier_eV": 0.68, "work_of_separation_J_per_m2": 3.4, "shortest_distance_across_A": 2.48, "interface_dipole_eV": 0.2}, "standard_errors": {"electron_barrier_eV": 0.2, "hole_barrier_eV": 0.2, "interface_dipole_eV": 0.2}, "definitions": {"electron_barrier_eV": "The substrate's conduction edge less the Fermi level.", "hole_barrier_eV": "The Fermi level less the substrate's valence edge.", "work_of_separation_J_per_m2": "The energy to part the interface into two relaxed slabs, with the film still strained.", "shortest_distance_across_A": "The shortest distance between an atom of the substrate and one of the film.", "interface_dipole_eV": "How far joining raises the film's levels against the substrate's, from where a common vacuum level puts them.", "standard_errors": "Rough allowances for tied endings, a field in a slab, charge in r²SCAN's bands or a semimetal's gap on the k-mesh. They aren't statistical, and leave out the method's own error."}, "search": ["the learned potential PET-MAD, with D3's dispersion, relaxed 48 placings of 3 pairs of endings, and has a work of separation of 3.65 J/m² for this one", "Cu₂GeSe₃ ends, before relaxing and in one cell of its face, in CuGeSe₂, Cu₂Se₂ at 1.9 Å", "Ti₅Al₂C₃ ends, before relaxing and in one cell of its face, in Ti, C at 1.1 Å, Ti at 2.4 Å"], "other_endings": [], "bonding": "shortest distance across 2.48 Å (Ti–Se, the film's atom first); contacts within 1.17 times their covalent radii and 0.7 Å of both atoms' shortest: Ti–Se 13.8 per nm² at 2.48–2.87 Å, Ti–Cu 6.9 per nm² at 2.55–2.94 Å, Ti–Ge 5.8 per nm² at 2.57–2.69 Å", "structure": {"cell_A": [[-4.526, 6.421, 0.0], [-8.983, -6.421, 0.0], [0.0, 0.0, 51.2]], "symbols": "Se Se Cu Ge Cu Se Se Cu Ge Cu Se Se Se Se Cu Ge Cu Se Se Cu Ge Cu Se Se Se Se Cu Ge Cu Se Se Cu Ge Cu Se Se Se Se Cu Ge Cu Se Se Cu Ge Cu Se Se Se Se Cu Ge Cu Se Se Cu Ge Cu Se Se Se Se Cu Ge Cu Se Se Cu Ge Cu Se Se Se Se Cu Ge Cu Se Se Cu Ge Cu Se Se Se Se Cu Ge Cu Se Se Cu Ge Cu Se Se Al Ti C Ti Al Ti C Ti C Ti Al Ti C Ti Al Ti C Ti C Ti Al Ti C Ti Al Ti C Ti C Ti Al Ti C Ti Al Ti C Ti C Ti Al Ti C Ti Al Ti C Ti C Ti Al Ti C Ti Al Ti C Ti C Ti Al Ti C Ti Al Ti C Ti C Ti Al Ti C Ti Al Ti C Ti C Ti Al Ti C Ti Al Ti C Ti C Ti Al Ti C Ti Al Ti C Ti C Ti Al Ti C Ti Al Ti C Ti C Ti", "substrate_atoms": 96, "positions_from_the_learned_potential_A": [[-4.69, 3.98, 6.74], [-2.41, 0.84, 6.64], [-0.51, -0.23, 7.53], [-2.7, 3.0, 7.41], [-3.35, 0.12, 8.74], [-10.21, -2.31, 8.84], [-5.67, 0.87, 8.88], [-7.95, -3.13, 8.81], [-9.09, -6.27, 10.78], [-2.28, 3.2, 10.81], [-4.57, 4.08, 10.81], [-2.38, 0.82, 10.82], [-10.27, -2.38, 12.81], [-5.66, 0.86, 12.81], [-3.39, 0.0, 12.82], [-8.0, -3.07, 12.84], [-0.09, 0.03, 14.72], [-4.59, 4.08, 14.75], [-2.32, 0.86, 14.76], [-2.35, 3.24, 14.79], [-3.51, 0.14, 16.68], [-7.88, -3.21, 16.7], [-10.15, -2.35, 16.71], [-5.77, 0.83, 16.71], [-4.66, 4.04, 18.7], [-2.28, 0.86, 18.7], [-0.01, 0.0, 18.71], [-2.39, 3.35, 18.73], [-3.46, 0.03, 20.62], [-10.19, -2.35, 20.64], [-5.7, 0.86, 20.66], [-7.96, -3.18, 20.68], [-0.13, 0.14, 22.57], [-2.28, 3.21, 22.59], [-4.55, 4.07, 22.6], [-2.4, 0.83, 22.6], [-10.2, -2.31, 24.53], [-5.66, 0.84, 24.6], [-3.46, -0.12, 24.5], [-7.98, -3.11, 24.59], [-0.22, 0.04, 26.53], [-4.5, 4.09, 26.42], [-2.41, 0.9, 26.36], [-11.23, -3.16, 26.42], [-3.39, 1.14, 28.47], [-7.01, -3.32, 28.54], [-10.81, -2.44, 28.7], [-5.7, -0.19, 28.64], [-6.92, -2.44, 6.74], [-9.17, 0.84, 6.64], [-7.26, -0.23, 7.53], [-4.93, -3.42, 7.41], [-10.11, 0.12, 8.74], [-3.46, -2.31, 8.84], [-7.9, -5.55, 8.88], [-5.72, 3.29, 8.81], [-6.86, 0.15, 10.78], [-4.51, -3.22, 10.81], [-6.8, -2.35, 10.81], [-9.14, 0.82, 10.82], [-3.51, -2.38, 12.81], [-7.89, -5.56, 12.81], [-10.15, 0.0, 12.82], [-5.77, 3.35, 12.84], [-6.84, 0.03, 14.72], [-6.81, -2.35, 14.75], [-9.08, 0.86, 14.76], [-4.58, -3.18, 14.79], [-10.26, 0.14, 16.68], [-5.65, 3.21, 16.7], [-3.4, -2.35, 16.71], [-8.0, -5.6, 16.71], [-6.89, -2.38, 18.7], [-9.04, 0.86, 18.7], [-6.77, 0.0, 18.71], [-4.62, -3.07, 18.73], [-10.22, 0.03, 20.62], [-3.44, -2.35, 20.64], [-7.93, -5.56, 20.66], [-5.73, 3.24, 20.68], [-6.88, 0.14, 22.57], [-4.51, -3.21, 22.59], [-6.78, -2.35, 22.6], [-9.15, 0.83, 22.6], [-3.52, -2.47, 24.69], [-7.94, -5.58, 24.64], [-10.22, 0.06, 24.57], [-5.77, 3.33, 24.6], [-6.85, -0.1, 26.43], [-6.65, -2.46, 26.4], [-9.03, 0.74, 26.52], [-8.69, 3.08, 26.91], [-9.64, 1.45, 28.67], [-5.04, 3.0, 28.51], [-7.29, 4.15, 28.66], [-8.34, -5.7, 28.67], [-1.86, -0.67, 44.56], [-2.58, 0.91, 42.31], [-3.67, -0.45, 41.14], [-1.9, -0.64, 39.99], [-2.6, 0.93, 37.73], [-1.91, -0.63, 35.43], [-3.67, -0.44, 34.34], [-2.6, 0.92, 33.03], [-1.92, -0.65, 31.72], [-3.67, -0.5, 30.57], [-4.72, -1.84, 44.56], [-5.44, -0.26, 42.31], [-6.53, -1.62, 41.14], [-4.76, -1.81, 39.99], [-5.46, -0.24, 37.73], [-4.77, -1.8, 35.43], [-6.53, -1.61, 34.34], [-5.43, -0.25, 33.03], [-4.76, -1.83, 31.7], [-6.51, -1.64, 30.64], [-7.58, -3.0, 44.56], [-8.3, -1.43, 42.31], [-9.39, -2.79, 41.14], [-7.62, -2.97, 39.99], [-8.32, -1.4, 37.73], [-7.63, -2.97, 35.43], [-9.39, -2.78, 34.35], [-8.29, -1.43, 33.05], [-7.59, -3.0, 31.77], [-9.34, -2.8, 30.65], [-3.92, 4.0, 44.56], [-4.64, 5.58, 42.31], [-5.73, 4.22, 41.14], [-3.96, 4.03, 39.99], [-4.67, 5.6, 37.73], [-3.97, 4.04, 35.43], [-5.74, 4.22, 34.34], [-4.65, 5.58, 33.04], [-3.94, 4.06, 31.7], [-5.77, 4.19, 30.7], [-6.78, 2.83, 44.56], [-2.98, -2.01, 42.31], [-8.59, 3.05, 41.14], [-6.83, 2.86, 39.99], [-3.0, -1.99, 37.73], [-6.83, 2.87, 35.43], [-8.59, 3.06, 34.35], [-3.0, -2.0, 33.04], [-6.82, 2.85, 31.76], [-8.57, 3.01, 30.64], [-9.65, 1.67, 44.56], [-5.84, -3.18, 42.31], [-6.93, -4.54, 41.14], [-9.69, 1.7, 39.99], [-5.86, -3.16, 37.73], [-9.69, 1.7, 35.43], [-6.93, -4.53, 34.35], [-5.84, -3.18, 33.04], [-9.67, 1.67, 31.8], [-6.92, -4.59, 30.68], [-12.51, 0.5, 44.56], [-8.7, -4.35, 42.31], [-0.81, 0.72, 41.14], [-12.55, 0.53, 39.99], [-8.72, -4.32, 37.73], [-12.55, 0.54, 35.43], [-0.81, 0.72, 34.34], [-8.7, -4.34, 33.05], [-12.56, 0.51, 31.8], [-0.8, 0.7, 30.69], [-10.44, -4.17, 44.56], [-11.16, -2.6, 42.31], [-3.27, 2.47, 41.14], [-10.49, -4.14, 39.99], [-11.19, -2.57, 37.73], [-10.49, -4.13, 35.43], [-3.27, 2.47, 34.34], [-11.17, -2.58, 33.03], [-10.47, -4.14, 31.71], [-3.24, 2.52, 30.6], [-4.32, 1.08, 44.56], [-5.04, 2.66, 42.31], [-6.13, 1.3, 41.14], [-4.36, 1.11, 39.99], [-5.06, 2.68, 37.73], [-4.37, 1.12, 35.43], [-6.12, 1.3, 34.34], [-5.03, 2.67, 33.04], [-4.35, 1.11, 31.69], [-6.08, 1.31, 30.64], [-7.18, -0.09, 44.56], [-7.9, 1.49, 42.31], [-8.99, 0.13, 41.14], [-7.23, -0.06, 39.99], [-7.93, 1.51, 37.73], [-7.23, -0.05, 35.43], [-8.99, 0.13, 34.35], [-7.89, 1.5, 33.06], [-7.18, -0.06, 31.73], [-8.97, 0.13, 30.74], [-10.04, -1.25, 44.56], [-10.76, 0.32, 42.31], [-11.86, -1.03, 41.14], [-10.09, -1.22, 39.99], [-10.79, 0.35, 37.73], [-10.09, -1.22, 35.43], [-11.86, -1.04, 34.35], [-10.78, 0.31, 33.06], [-10.09, -1.25, 31.73], [-11.84, -1.0, 30.58]], "relaxed_positions_A": [[-4.69, 3.98, 6.74], [-2.41, 0.84, 6.64], [-0.51, -0.23, 7.53], [-2.7, 3.0, 7.41], [-3.35, 0.12, 8.74], [-10.21, -2.31, 8.84], [-5.67, 0.87, 8.88], [-7.95, -3.13, 8.81], [-9.09, -6.27, 10.78], [-2.28, 3.2, 10.81], [-4.57, 4.08, 10.81], [-2.38, 0.82, 10.82], [-10.27, -2.38, 12.81], [-5.66, 0.86, 12.81], [-3.39, 0.0, 12.82], [-8.0, -3.07, 12.84], [-0.09, 0.03, 14.72], [-4.59, 4.08, 14.75], [-2.32, 0.86, 14.76], [-2.35, 3.24, 14.79], [-3.51, 0.14, 16.68], [-7.88, -3.21, 16.7], [-10.15, -2.35, 16.71], [-5.77, 0.83, 16.71], [-4.66, 4.04, 18.7], [-2.28, 0.86, 18.7], [-0.01, 0.0, 18.71], [-2.39, 3.35, 18.73], [-3.46, 0.03, 20.62], [-10.19, -2.35, 20.64], [-5.7, 0.86, 20.66], [-7.96, -3.18, 20.68], [-0.13, 0.14, 22.57], [-2.28, 3.21, 22.59], [-4.55, 4.07, 22.6], [-2.4, 0.83, 22.6], [-10.25, -2.23, 24.52], [-5.66, 0.85, 24.61], [-3.46, -0.04, 24.55], [-8.06, -3.08, 24.56], [-0.18, 0.01, 26.55], [-4.5, 4.05, 26.46], [-2.37, 0.9, 26.43], [-11.21, -3.16, 26.41], [-3.41, 1.13, 28.54], [-7.4, -3.23, 28.63], [-10.79, -2.51, 28.76], [-5.65, -0.24, 28.68], [-6.92, -2.44, 6.74], [-9.17, 0.84, 6.64], [-7.26, -0.23, 7.53], [-4.93, -3.42, 7.41], [-10.11, 0.12, 8.74], [-3.46, -2.31, 8.84], [-7.9, -5.55, 8.88], [-5.72, 3.29, 8.81], [-6.86, 0.15, 10.78], [-4.51, -3.22, 10.81], [-6.8, -2.35, 10.81], [-9.14, 0.82, 10.82], [-3.51, -2.38, 12.81], [-7.89, -5.56, 12.81], [-10.15, 0.0, 12.82], [-5.77, 3.35, 12.84], [-6.84, 0.03, 14.72], [-6.81, -2.35, 14.75], [-9.08, 0.86, 14.76], [-4.58, -3.18, 14.79], [-10.26, 0.14, 16.68], [-5.65, 3.21, 16.7], [-3.4, -2.35, 16.71], [-8.0, -5.6, 16.71], [-6.89, -2.38, 18.7], [-9.04, 0.86, 18.7], [-6.77, 0.0, 18.71], [-4.62, -3.07, 18.73], [-10.22, 0.03, 20.62], [-3.44, -2.35, 20.64], [-7.93, -5.56, 20.66], [-5.73, 3.24, 20.68], [-6.88, 0.14, 22.57], [-4.51, -3.21, 22.59], [-6.78, -2.35, 22.6], [-9.15, 0.83, 22.6], [-3.53, -2.42, 24.63], [-7.94, -5.56, 24.64], [-10.17, 0.18, 24.67], [-5.78, 3.34, 24.61], [-6.8, -0.03, 26.48], [-6.82, -2.44, 26.44], [-9.08, 0.5, 26.79], [-9.32, 2.75, 26.21], [-9.63, 1.79, 28.75], [-5.1, 2.9, 28.51], [-7.22, 4.17, 28.77], [-8.26, -5.83, 28.72], [-1.79, -0.67, 44.61], [-2.5, 0.91, 42.36], [-3.6, -0.45, 41.19], [-1.83, -0.64, 40.04], [-2.53, 0.93, 37.78], [-1.83, -0.63, 35.48], [-3.6, -0.45, 34.38], [-2.53, 0.92, 33.08], [-1.83, -0.65, 31.79], [-3.6, -0.5, 30.66], [-4.65, -1.84, 44.61], [-5.37, -0.26, 42.36], [-6.46, -1.62, 41.19], [-4.69, -1.81, 40.04], [-5.39, -0.24, 37.78], [-4.69, -1.8, 35.48], [-6.46, -1.62, 34.39], [-5.37, -0.26, 33.08], [-4.69, -1.83, 31.77], [-6.46, -1.67, 30.7], [-7.51, -3.0, 44.61], [-8.23, -1.43, 42.36], [-9.32, -2.79, 41.19], [-7.55, -2.97, 40.04], [-8.25, -1.4, 37.78], [-7.56, -2.97, 35.48], [-9.32, -2.78, 34.39], [-8.22, -1.43, 33.1], [-7.53, -3.0, 31.84], [-9.27, -2.79, 30.71], [-3.85, 4.0, 44.61], [-4.57, 5.58, 42.36], [-5.66, 4.22, 41.19], [-3.89, 4.03, 40.04], [-4.59, 5.6, 37.78], [-3.9, 4.04, 35.48], [-5.66, 4.22, 34.39], [-4.57, 5.58, 33.1], [-3.87, 4.05, 31.77], [-5.68, 4.19, 30.76], [-6.71, 2.83, 44.61], [-2.9, -2.01, 42.36], [-8.52, 3.05, 41.19], [-6.75, 2.86, 40.04], [-2.93, -1.99, 37.78], [-6.76, 2.87, 35.48], [-8.52, 3.05, 34.39], [-2.92, -2.0, 33.1], [-6.74, 2.86, 31.83], [-8.48, 3.02, 30.75], [-9.57, 1.67, 44.61], [-5.76, -3.18, 42.36], [-6.86, -4.54, 41.19], [-9.61, 1.7, 40.04], [-5.79, -3.16, 37.78], [-9.62, 1.7, 35.48], [-6.86, -4.54, 34.4], [-5.77, -3.18, 33.1], [-9.6, 1.66, 31.83], [-6.86, -4.57, 30.74], [-12.43, 0.5, 44.61], [-8.63, -4.35, 42.36], [-0.73, 0.72, 41.19], [-12.47, 0.53, 40.04], [-8.65, -4.32, 37.78], [-12.48, 0.54, 35.48], [-0.74, 0.72, 34.39], [-8.63, -4.34, 33.11], [-12.49, 0.52, 31.84], [-0.72, 0.7, 30.74], [-10.37, -4.17, 44.61], [-11.09, -2.6, 42.36], [-3.2, 2.47, 41.19], [-10.41, -4.14, 40.04], [-11.11, -2.57, 37.78], [-10.42, -4.13, 35.48], [-3.19, 2.47, 34.39], [-11.09, -2.58, 33.08], [-10.39, -4.14, 31.77], [-3.17, 2.51, 30.69], [-4.25, 1.08, 44.61], [-4.97, 2.66, 42.36], [-6.06, 1.3, 41.19], [-4.29, 1.11, 40.04], [-4.99, 2.68, 37.78], [-4.29, 1.12, 35.48], [-6.06, 1.3, 34.38], [-4.96, 2.66, 33.1], [-4.29, 1.11, 31.76], [-6.03, 1.3, 30.7], [-7.11, -0.09, 44.61], [-7.83, 1.49, 42.36], [-8.92, 0.13, 41.19], [-7.15, -0.05, 40.04], [-7.85, 1.51, 37.78], [-7.16, -0.05, 35.48], [-8.92, 0.13, 34.4], [-7.83, 1.49, 33.11], [-7.14, -0.07, 31.77], [-8.91, 0.14, 30.72], [-9.97, -1.25, 44.61], [-10.69, 0.32, 42.36], [-11.78, -1.03, 41.19], [-10.01, -1.22, 40.04], [-10.71, 0.35, 37.78], [-10.02, -1.22, 35.48], [-11.78, -1.03, 34.39], [-10.7, 0.32, 33.1], [-10.0, -1.23, 31.78], [-11.76, -1.01, 30.65]], "largest_force_eV_per_A": 0.054}, "notes_on_the_results": {"known_limit": "The crystals have begun to react or mix, which the values include, where atoms have lost at least half of their shortest bonds to their own crystal and are bonded to the other: 2 Se of Cu₂GeSe₃ (from Cu to Ti) and 1 Ge of Cu₂GeSe₃ (from Se to Ti). Against measurements of liquid metals on crystals with a gap, this method's works of separation did worse than predicting no change. They are those of ideal, clean faces, and can be many times the measured ones, above all on diamond, SiC and nitrides. Our DFT code often warns that a k-mesh, which is shifted off Γ, lacks the crystal's symmetry. For 107 bulk crystals with that warning, the HSE06 gaps were within 0.1 eV of VASP's. Its effect on the slabs is untested.", "warnings": ["The Fermi level has reached r²SCAN's own conduction band, whose carriers hold it back, so the barriers are less sure. The edges are read just behind the relaxed atoms.", "A negative barrier's size isn't reliable, since the edges were corrected after the charge had settled, and the k-mesh misses the band's extremum. It means that there is little or no barrier, and that the other is about the gap.", "The joined cell has rearranged, moving an atom of Ge in Cu₂GeSe₃ by 1.8 Å, and another search could end elsewhere."]}, "run_times": ["structure search with the learned potential PET-MAD and D3 (206 atoms): 511 s on 16 vCPUs (AMD EPYC).", "r²SCAN+rVV10 potentials and edges of a bulk crystal in our DFT code (12 atoms): 21 s on 16 vCPUs (AMD EPYC).", "HSE06 band edges of a bulk crystal in our DFT code (12 atoms): 28 s on 16 vCPUs (AMD EPYC).", "r²SCAN+rVV10 relaxation of a slab in our DFT code, 3 runs (96 to 206 atoms): 94 to 3,146 s each on 16 vCPUs (AMD EPYC, Intel Xeon).", "r²SCAN+rVV10 single point of a slab in our DFT code (206 atoms): 533 s on 60 vCPUs (AMD EPYC).", "r²SCAN+rVV10 single point of a slab in our DFT code, 2 runs (96 to 110 atoms): 139 to 222 s each on 16 vCPUs (AMD EPYC, Intel Xeon)."]}